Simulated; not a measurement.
{"material": "R-3m LiPb(10-11) on F-43m BP(110)", "family": "metals on semiconductors and insulators", "design": {"substrate": "BP", "film": "LiPb", "fit": 1}, "method": "One abrupt interface between two stoichiometric slabs in vacuum, at 0 K, with the film strained to the substrate. Each crystal was relaxed beforehand in r²SCAN+rVV10 in VASP. The learned potential PET-MAD ranked its faces and endings, and with D3 chose the arrangement, and but for a ferromagnet set the film's thinning and inner displacements and each slab's far face, which DFT holds as they are. r²SCAN+rVV10 in our DFT code (PAW, 480 eV, dipole correction) relaxed up to 6 Å on each side of the interface, and the same atoms of each slab alone, for up to three pairs of endings. The values are those of the pair with the highest work of separation less what its two cuts cost in the potential. Band edges are those of the unstrained bulk crystals in HSE06, plus any spin–orbit shift from r²SCAN in VASP, lined up by the atoms' potentials in each slab's middle, and followed to the interface along any field there.", "check_against_measurements": {"summary": "The barriers were compared with published measurements on 249 pairs, whatever face was measured and with a pair's two barriers related by its measured gap, and were 0.45 eV off for electrons and 0.53 for holes (root mean square), with the largest misses on wide gaps. Their differences between two substrates under one metal beat predicting none, though for electrons only narrowly without the gaps of over 5 eV, but those between two metals on one substrate didn't: they were 0.44 eV off against 0.38, though 70% of those measured at 0.2 eV or more had the right sign. The works were compared with those of 62 pairs, mostly from liquid drops on ceramics or glass and then raised by 28% (the median by which the solid metals' calculated surface energies exceed their liquids' measured surface tensions), and were 0.76 J/m² too high on average, most of all on nitrides, SiC and diamond, and their differences were worse than predicting none (1.04 against 0.54 J/m²). The dipole is unchecked. Where two metals' barriers were calculated to differ by 0.65 eV or more, the measured difference was typically a third of that, so a ranking of metals is the calculation's, and may not hold in real contacts. The 25 electron barriers that were calculated at 0.6 eV or less, with 1.5 eV or more for holes, were 0.5 eV too low on average. About a fifth of the library was added after this comparison: most of its magnets, ordered alloys and semimetals, every crystal of over 24 atoms, and those with Pr, Nd or a noble gas. Eleven electron barriers with those metals, seven of them Cr's, were then 0.77 eV off, or 0.43 without Cr on BN, which was 2.2 eV too low. Three more were stopped unfinished.", "properties": {"electron barrier": {"bar": "missed, with an error in a change of substrate of 0.63 eV, against a bar of 0.40 and 1.31 for predicting no change", "least_change_taken_as_resolved": "0.65 eV"}, "hole barrier": {"bar": "missed, with an error in a change of substrate of 0.80 eV, against a bar of 0.40 and 1.71 for predicting no change", "least_change_taken_as_resolved": "0.8 eV"}}, "failed": {"a barrier's change between two metals on one substrate": "an error of 0.44 eV, against a bar of 0.40 and 0.38 for predicting no change", "work of separation": "an error in a change of 1.04 J/m², against a bar of 0.45 and 0.54 for predicting no change"}}, "known_limit": "Against measurements of liquid metals on crystals with a gap, this method's works of separation did worse than predicting no change. They are those of ideal, clean faces, and can be many times the measured ones, above all on diamond, SiC and nitrides. Where a line on other endings gives only their values, their warnings weren't printed. Such an ending may have a field, charge in its bands, next to no gap or rearranged atoms, as about half of those in a test of junctions did. Our DFT code often warns that a k-mesh, which is shifted off Γ, lacks the crystal's symmetry. For 107 bulk crystals with that warning, the HSE06 gaps were within 0.1 eV of VASP's. Its effect on the slabs is untested.", "warnings": ["Nothing tests whether the two crystals would react, or whether this interface could be grown. Other faces, endings or oxygen contents can give very different values."], "caution": "Some of these results are doubtful; see the notes after them.", "substrate": {"formula": "BP", "space_group": "F-43m", "lattice_lengths_A": [4.527, 4.527, 4.527], "face": "(110)", "cells_in_the_ending": 1, "outer_planes_before_relaxing": "BP, BP at 1.6 Å", "hse06_gap_eV": 1.95, "spin_orbit_coupling_included": false, "bare_ionisation_energy_eV": 6.09, "bare_electron_affinity_eV": 4.14}, "film": {"formula": "LiPb", "space_group": "R-3m", "lattice_lengths_A": [4.973, 4.973, 6.115], "face": "(10-11)", "cells_in_the_ending": 1, "outer_planes_before_relaxing": "Li, Pb at 1.8 Å", "bare_work_function_eV": 2.75}, "fit": "6 cells of LiPb(10-11) on 5 of BP(110), with [11-2-3] along [1-11], in 72.5 Å² and 188 atoms; the film is strained by +1.5% and −4.1% in the plane and +1.9% along its normal", "values": {"electron_barrier_eV": 1.03, "hole_barrier_eV": 0.92, "work_of_separation_J_per_m2": 1.18, "shortest_distance_across_A": 2.35, "interface_dipole_eV": -2.42}, "standard_errors": {}, "definitions": {"electron_barrier_eV": "The substrate's conduction edge less the Fermi level.", "hole_barrier_eV": "The Fermi level less the substrate's valence edge.", "work_of_separation_J_per_m2": "The energy to part the interface into two relaxed slabs, with the film still strained.", "shortest_distance_across_A": "The shortest distance between an atom of the substrate and one of the film.", "interface_dipole_eV": "How far joining raises the film's levels against the substrate's, from where a common vacuum level puts them."}, "search": ["the learned potential PET-MAD, with D3's dispersion, relaxed 32 placings of 2 pairs of endings, and has a work of separation of 1.46 J/m² for this one", "BP ends, before relaxing and in one cell of its face, in BP, BP at 1.6 Å", "LiPb ends, before relaxing and in one cell of its face, in Li, Pb at 1.8 Å"], "other_endings": ["in the same DFT with LiPb ending in Pb, Li at 1.8 Å, which ranks 0.06 J/m² behind: electron barrier 1.32 eV, hole barrier 0.63 eV, dipole −1.43 eV and work of separation 1.13 J/m²"], "bonding": "shortest distance across 2.35 Å (Li–B, the film's atom first); contacts within 1.17 times their covalent radii and 0.7 Å of both atoms' shortest: Li–B 8.3 per nm² at 2.35–2.45 Å, Li–P 16.6 per nm² at 2.38–2.73 Å", "structure": {"cell_A": [[-6.402, 4.527, 0.0], [-3.201, -9.054, 0.0], [0.0, 0.0, 48.0]], "symbols": "B P B P B P B P B P B P B P B P B P B P B P B P B P B P B P B P B P B P B P B P B P B P B P B P B P B P B P B P B P B P B P B P B P B P B P B P B P B P B P B P B P B P B P B P B P B P B P B P B P B P B P B P B P B P B P B P B P B P B P B P B P B P B P B P B P B P B P B P B P B P Pb Li Pb Li Pb Li Pb Li Pb Li Pb Li Pb Li Pb Li Pb Li Pb Li Pb Li Pb Li Pb Li Pb Li Pb Li Pb Li Pb Li Pb Li Pb Li Pb Li Pb Li Pb Li Pb Li Pb Li", "substrate_atoms": 140, "positions_from_the_learned_potential_A": [[-4.8, -2.5, 6.99], [-6.4, -3.44, 6.52], [-6.4, -4.52, 8.24], [-4.8, -1.1, 8.26], [-4.8, -2.26, 9.87], [-6.4, -3.4, 9.86], [-6.4, -4.53, 11.46], [-4.8, -1.13, 11.46], [-4.8, -2.26, 13.06], [-6.4, -3.4, 13.06], [-6.4, -4.53, 14.66], [-4.8, -1.13, 14.66], [-4.8, -2.26, 16.26], [-6.4, -3.4, 16.26], [-6.4, -4.53, 17.86], [-4.8, -1.13, 17.86], [-4.8, -2.26, 19.46], [-6.4, -3.4, 19.46], [-6.4, -4.53, 21.07], [-4.8, -1.13, 21.07], [-4.8, -2.26, 22.66], [-6.4, -3.39, 22.66], [-6.4, -4.53, 24.25], [-4.8, -1.13, 24.26], [-4.79, -2.27, 25.85], [-6.4, -3.37, 25.87], [-6.4, -4.71, 27.2], [-4.81, -1.18, 27.56], [-4.8, 2.03, 6.99], [-6.4, 1.09, 6.52], [-6.4, 0.0, 8.24], [-8.0, -5.63, 8.26], [-4.8, 2.26, 9.87], [-6.4, 1.13, 9.86], [-6.4, 0.0, 11.46], [-4.8, 3.4, 11.46], [-4.8, 2.26, 13.06], [-6.4, 1.13, 13.06], [-6.4, 0.0, 14.66], [-8.0, -5.66, 14.66], [-4.8, 2.26, 16.26], [-6.4, 1.13, 16.26], [-6.4, 0.0, 17.86], [-4.8, 3.4, 17.86], [-4.8, 2.26, 19.46], [-6.4, 1.13, 19.46], [-6.4, 0.0, 21.07], [-8.0, -5.66, 21.07], [-4.8, 2.26, 22.66], [-6.4, 1.13, 22.67], [-6.4, -0.0, 24.26], [-4.8, 3.39, 24.26], [-4.81, 2.24, 25.85], [-6.41, 1.12, 25.9], [-6.41, -0.12, 27.36], [-4.79, 3.38, 27.5], [-1.6, -2.5, 6.99], [-3.2, -3.44, 6.52], [-3.2, -4.52, 8.24], [-1.6, -1.1, 8.26], [-1.6, -2.26, 9.87], [-3.2, -3.4, 9.86], [-3.2, -4.53, 11.46], [-1.6, -1.13, 11.46], [-1.6, -2.26, 13.06], [-3.2, -3.4, 13.06], [-3.2, -4.53, 14.66], [-1.6, -1.13, 14.66], [-1.6, -2.26, 16.26], [-3.2, -3.4, 16.26], [-3.2, -4.53, 17.86], [-1.6, -1.13, 17.86], [-1.6, -2.26, 19.46], [-3.2, -3.4, 19.46], [-3.2, -4.53, 21.07], [-1.6, -1.13, 21.07], [-1.6, -2.27, 22.66], [-3.2, -3.39, 22.67], [-3.2, -4.53, 24.26], [-1.6, -1.14, 24.27], [-1.6, -2.28, 25.87], [-3.2, -3.39, 25.9], [-3.22, -4.64, 27.34], [-1.59, -1.13, 27.57], [-4.8, -7.02, 6.99], [-3.2, 1.09, 6.52], [-3.2, 0.0, 8.24], [-4.8, -5.63, 8.26], [-4.8, -6.79, 9.87], [-3.2, 1.13, 9.86], [-3.2, 0.0, 11.46], [-4.8, -5.66, 11.46], [-4.8, -6.79, 13.06], [-3.2, 1.13, 13.06], [-3.2, 0.0, 14.66], [-4.8, -5.66, 14.66], [-4.8, -6.79, 16.26], [-3.2, 1.13, 16.26], [-3.2, 0.0, 17.86], [-4.8, -5.66, 17.86], [-4.8, -6.79, 19.46], [-3.2, 1.13, 19.46], [-3.2, 0.0, 21.07], [-4.8, -5.66, 21.07], [-4.8, -6.79, 22.66], [-3.2, 1.13, 22.66], [-3.2, -0.01, 24.25], [-4.8, -5.66, 24.26], [-4.81, -6.8, 25.85], [-3.2, 1.13, 25.87], [-3.2, -0.21, 27.21], [-4.81, -5.69, 27.54], [-8.0, -2.5, 6.99], [-3.2, -7.97, 6.52], [-3.2, -9.05, 8.24], [-8.0, -1.1, 8.26], [-8.0, -2.26, 9.87], [-3.2, -7.93, 9.86], [0.0, 0.0, 11.46], [-8.0, -1.13, 11.46], [-8.0, -2.26, 13.06], [-3.2, -7.92, 13.06], [0.0, 0.0, 14.66], [-8.0, -1.13, 14.66], [-8.0, -2.26, 16.26], [-3.2, -7.92, 16.26], [0.0, 0.0, 17.86], [-8.0, -1.13, 17.86], [-8.0, -2.26, 19.46], [-3.2, -7.92, 19.46], [0.0, 0.0, 21.07], [-8.0, -1.13, 21.07], [-8.0, -2.26, 22.66], [-3.2, -7.92, 22.66], [-0.0, -0.0, 24.25], [-8.0, -1.13, 24.26], [-8.0, -2.27, 25.84], [-3.2, -7.9, 25.86], [-6.4, 4.37, 27.21], [-8.03, -1.17, 27.5], [-1.46, -0.16, 41.48], [-5.46, 3.61, 39.71], [-1.45, -0.17, 38.07], [-5.45, 3.6, 36.31], [-1.44, -0.17, 34.52], [-5.48, 3.58, 32.76], [-1.64, -0.07, 31.13], [-6.07, 3.56, 29.48], [-3.06, -4.69, 41.48], [-7.06, -0.92, 39.71], [-3.05, -4.69, 38.07], [-7.05, -0.92, 36.31], [-3.04, -4.7, 34.52], [-7.06, -0.99, 32.78], [-2.99, -4.64, 30.94], [-6.63, -1.17, 29.43], [-4.66, -1.67, 41.48], [-2.26, -2.43, 39.71], [-4.65, -1.68, 38.07], [-2.25, -2.43, 36.31], [-4.64, -1.68, 34.52], [-2.2, -2.45, 32.85], [-4.48, -1.64, 31.19], [-1.63, -3.31, 28.65], [-6.26, 1.35, 41.48], [-3.86, 0.59, 39.71], [-6.26, 1.34, 38.07], [-3.85, 0.59, 36.31], [-6.24, 1.34, 34.52], [-3.88, 0.65, 32.87], [-6.31, 1.24, 31.12], [-4.67, 1.19, 28.73], [-6.26, -6.2, 41.48], [-3.86, -6.95, 39.71], [-6.26, -6.2, 38.07], [-3.85, -6.96, 36.31], [-6.24, -6.21, 34.52], [-3.79, -6.89, 32.76], [-6.2, -6.18, 30.92], [-3.39, -7.04, 29.07], [-7.86, -3.18, 41.48], [-5.46, -3.94, 39.71], [-7.86, -3.18, 38.07], [-5.45, -3.94, 36.31], [-7.84, -3.19, 34.52], [-5.4, -3.98, 32.79], [-7.75, -3.31, 31.03], [-4.78, -3.41, 28.82]], "relaxed_positions_A": [[-4.8, -2.5, 6.99], [-6.4, -3.44, 6.52], [-6.4, -4.52, 8.24], [-4.8, -1.1, 8.26], [-4.8, -2.26, 9.87], [-6.4, -3.4, 9.86], [-6.4, -4.53, 11.46], [-4.8, -1.13, 11.46], [-4.8, -2.26, 13.06], [-6.4, -3.4, 13.06], [-6.4, -4.53, 14.66], [-4.8, -1.13, 14.66], [-4.8, -2.26, 16.26], [-6.4, -3.4, 16.26], [-6.4, -4.53, 17.86], [-4.8, -1.13, 17.86], [-4.8, -2.26, 19.46], [-6.4, -3.4, 19.46], [-6.4, -4.53, 21.07], [-4.8, -1.13, 21.07], [-4.8, -2.26, 22.66], [-6.4, -3.39, 22.67], [-6.4, -4.54, 24.26], [-4.8, -1.13, 24.27], [-4.79, -2.28, 25.84], [-6.4, -3.38, 25.88], [-6.38, -4.74, 27.21], [-4.83, -1.21, 27.56], [-4.8, 2.03, 6.99], [-6.4, 1.09, 6.52], [-6.4, 0.0, 8.24], [-8.0, -5.63, 8.26], [-4.8, 2.26, 9.87], [-6.4, 1.13, 9.86], [-6.4, 0.0, 11.46], [-4.8, 3.4, 11.46], [-4.8, 2.26, 13.06], [-6.4, 1.13, 13.06], [-6.4, 0.0, 14.66], [-8.0, -5.66, 14.66], [-4.8, 2.26, 16.26], [-6.4, 1.13, 16.26], [-6.4, 0.0, 17.86], [-4.8, 3.4, 17.86], [-4.8, 2.26, 19.46], [-6.4, 1.13, 19.46], [-6.4, 0.0, 21.07], [-8.0, -5.66, 21.07], [-4.8, 2.26, 22.66], [-6.4, 1.13, 22.67], [-6.4, 0.0, 24.27], [-4.81, 3.39, 24.28], [-4.8, 2.23, 25.86], [-6.41, 1.12, 25.91], [-6.41, -0.09, 27.41], [-4.8, 3.38, 27.51], [-1.6, -2.5, 6.99], [-3.2, -3.44, 6.52], [-3.2, -4.52, 8.24], [-1.6, -1.1, 8.26], [-1.6, -2.26, 9.87], [-3.2, -3.4, 9.86], [-3.2, -4.53, 11.46], [-1.6, -1.13, 11.46], [-1.6, -2.26, 13.06], [-3.2, -3.4, 13.06], [-3.2, -4.53, 14.66], [-1.6, -1.13, 14.66], [-1.6, -2.26, 16.26], [-3.2, -3.4, 16.26], [-3.2, -4.53, 17.86], [-1.6, -1.13, 17.86], [-1.6, -2.26, 19.46], [-3.2, -3.4, 19.46], [-3.2, -4.53, 21.07], [-1.6, -1.13, 21.07], [-1.6, -2.26, 22.67], [-3.2, -3.4, 22.67], [-3.2, -4.53, 24.27], [-1.6, -1.14, 24.28], [-1.6, -2.27, 25.87], [-3.2, -3.4, 25.89], [-3.2, -4.62, 27.37], [-1.57, -1.13, 27.58], [-4.8, -7.02, 6.99], [-3.2, 1.09, 6.52], [-3.2, 0.0, 8.24], [-4.8, -5.63, 8.26], [-4.8, -6.79, 9.87], [-3.2, 1.13, 9.86], [-3.2, 0.0, 11.46], [-4.8, -5.66, 11.46], [-4.8, -6.79, 13.06], [-3.2, 1.13, 13.06], [-3.2, 0.0, 14.66], [-4.8, -5.66, 14.66], [-4.8, -6.79, 16.26], [-3.2, 1.13, 16.26], [-3.2, 0.0, 17.86], [-4.8, -5.66, 17.86], [-4.8, -6.79, 19.46], [-3.2, 1.13, 19.46], [-3.2, 0.0, 21.07], [-4.8, -5.66, 21.07], [-4.8, -6.79, 22.66], [-3.2, 1.14, 22.67], [-3.2, -0.01, 24.25], [-4.8, -5.66, 24.28], [-4.8, -6.81, 25.86], [-3.2, 1.12, 25.88], [-3.19, -0.25, 27.22], [-4.78, -5.71, 27.58], [-8.0, -2.5, 6.99], [-3.2, -7.97, 6.52], [-3.2, -9.05, 8.24], [-8.0, -1.1, 8.26], [-8.0, -2.26, 9.87], [-3.2, -7.93, 9.86], [0.0, 0.0, 11.46], [-8.0, -1.13, 11.46], [-8.0, -2.26, 13.06], [-3.2, -7.92, 13.06], [0.0, 0.0, 14.66], [-8.0, -1.13, 14.66], [-8.0, -2.26, 16.26], [-3.2, -7.92, 16.26], [0.0, 0.0, 17.86], [-8.0, -1.13, 17.86], [-8.0, -2.26, 19.46], [-3.2, -7.92, 19.46], [0.0, 0.0, 21.07], [-8.0, -1.13, 21.07], [-8.0, -2.26, 22.66], [-3.2, -7.92, 22.67], [-0.0, 0.0, 24.27], [-8.0, -1.13, 24.27], [-8.0, -2.27, 25.86], [-3.2, -7.92, 25.89], [-6.39, 4.46, 27.37], [-8.02, -1.16, 27.51], [-1.47, -0.2, 41.75], [-5.47, 3.58, 39.98], [-1.47, -0.2, 38.34], [-5.46, 3.57, 36.58], [-1.45, -0.2, 34.78], [-5.46, 3.54, 32.97], [-1.65, -0.11, 31.26], [-6.05, 3.55, 29.52], [-3.07, -4.72, 41.75], [-7.07, -0.95, 39.98], [-3.07, -4.73, 38.34], [-7.06, -0.96, 36.58], [-3.05, -4.73, 34.78], [-7.09, -0.99, 32.99], [-3.02, -4.73, 31.07], [-6.61, -1.2, 29.47], [-4.68, -1.7, 41.75], [-2.27, -2.46, 39.98], [-4.67, -1.71, 38.34], [-2.26, -2.47, 36.58], [-4.65, -1.71, 34.78], [-2.21, -2.51, 33.04], [-4.54, -1.71, 31.4], [-1.61, -3.33, 28.71], [-6.28, 1.31, 41.75], [-3.87, 0.56, 39.98], [-6.27, 1.31, 38.34], [-3.86, 0.55, 36.58], [-6.26, 1.31, 34.78], [-3.89, 0.63, 33.07], [-6.3, 1.23, 31.26], [-4.74, 1.13, 28.72], [-6.28, -6.23, 41.75], [-3.87, -6.99, 39.98], [-6.27, -6.24, 38.34], [-3.86, -6.99, 36.58], [-6.26, -6.24, 34.78], [-3.86, -6.92, 32.99], [-6.21, -6.22, 30.98], [-3.3, -7.17, 29.0], [-7.88, -3.21, 41.75], [-5.47, -3.97, 39.98], [-7.87, -3.22, 38.34], [-5.46, -3.97, 36.58], [-7.86, -3.22, 34.78], [-5.42, -4.05, 33.01], [-7.8, -3.31, 31.23], [-4.71, -3.43, 28.87]], "largest_force_eV_per_A": 0.05}, "notes_on_the_results": {"warnings": ["Alone, the slab of BP has states deep in its gap, as a face that isn't fully reconstructed does. Its bare levels, the dipole and the work may therefore be far from a real surface's.", "The interface has rearranged, moving an atom of Li in LiPb by 1.3 Å. The work includes that, and another search could end elsewhere."]}, "run_times": ["structure search with the learned potential PET-MAD and D3 (188 atoms): 576 s on 16 vCPUs (AMD EPYC).", "r²SCAN+rVV10 potentials and edges of a bulk crystal in our DFT code (2 atoms): 6 s on 16 vCPUs (Intel Xeon).", "HSE06 band edges of a bulk crystal in our DFT code (2 atoms): 7 s on 16 vCPUs (Intel Xeon).", "r²SCAN+rVV10 relaxation of a slab in our DFT code, 5 runs (48 to 188 atoms): 18 to 810 s each on 16 vCPUs (AMD EPYC, Intel Xeon).", "r²SCAN+rVV10 single point of a slab in our DFT code, 5 runs (48 to 188 atoms): 16 to 680 s each on 16 vCPUs (AMD EPYC, Intel Xeon)."]}